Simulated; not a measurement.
{"property": "binding of a point defect to a dislocation", "host": "Nb", "host_structure": "bcc", "dislocation": "1/2⟨111⟩ 71° mixed dislocation", "burgers_vector": "1/2⟨111⟩, 2.83 Å long", "line": "⟨111⟩", "glide_plane": "{110}", "defect": "Cr in place of Nb", "series": ["Substitutes for Nb, and its vacancy, at the 1/2⟨111⟩ 71° mixed dislocation in Nb, by defect", "Cr in place of Nb at the dislocations of Nb, by dislocation", "Substitutional Cr at the 1/2⟨111⟩ 71° mixed dislocation in bcc elements, by host"], "definition": "The defect's energy in the perfect crystal less that at its best place found at the core, each over the same cell without it, so that a positive value means attraction. The defect is defined by the atoms added and removed, and may take any shape.", "cell": "A periodic cell of 414 atoms, 8.5 Å long along the line, has two straight dislocations of opposite sign. Each lies 19 Å from the nearest other, and the cell was strained to cancel its mean normal stresses across the line, which leaves shear stresses of up to 0.2 GPa. One dislocation takes the defect.", "method": "Plane-wave PAW DFT in our DFT code, at 0 K, with no vibrations or spin–orbit coupling. Every run has a cutoff of 330 eV (the middle of its fade, and below the program's default for many elements) and Gaussian smearing of 0.25 eV. PBEsol relaxed the structures, at its own lattice. The values in r²SCAN and RPBE are single points on those, scaled to each one's own volume. Each supercell's energy follows our DFT code's search for lower electronic states, magnetic ones included. The reference is a perfect supercell of 216 atoms with the same length along the line. Forces are under 0.02 eV/Å, with the atoms over 11 Å across the line from the defect held, on a 1×1×2 k-mesh that is shifted by a quarter step. Half-shifted meshes of 2×2×7 and 3×3×7 in the two cells, run from the same moments with no new search, change PBEsol's binding by +0.02 eV, which is added to each method's value. They also decide between places within 0.08 eV.", "search": "At the core the learned potential PET-OMat made 32 relaxations, from unlike sites and from random leaps. DFT relaxed 4 structures: the lowest of those and some sites picked for their strain or bonding. The perfect crystal was searched likewise, with 1 in DFT.", "known_errors": "This kind of calculation narrowly missed its check against measurements. r²SCAN gave 9 of 13 bindings within a factor of 1.5 (median error 18%), while H in Al, N in Fe, O in Ta and Ag in Al were 36 to 70% too weak. Differences between like cases had 13 of 16 signs right, but a median error of 53%, where 50% was allowed. That covers only the hosts Al, Fe, Ni, Cu, Ag, Ta and W. In a test with embedded-atom potentials, this cell bound a vacancy 14% more strongly in W and 15% more strongly in Fe than a cell over twice as wide. In 5 DFT repeats, a line at least half as long again changed the binding by 0.015 eV (3%) on average. In 11 random cases, a search twice as wide and from another seed changed none by over 0.03 eV (3%). On nine bindings in Al, Cu, Mo and W, eight of them in smaller cells, r²SCAN in VASP differed by 0.012 eV (2%) on average, and by at most 0.035 eV (9%). On 27 in Al, Nb and Ta it differed by 0.029 eV (4%) on average, and most for Fe, whose moments differed too: by 0.12 eV (14%) in Ta, and by 0.23 eV in Nb, where our DFT code found no binding. In 58 tests of r²SCAN, PBEsol and RPBE on small cells, these settings gave forces within 0.5% of those at 600 eV with the default cores.", "doubts": ["Some of these results are doubtful; see the notes after them."], "binding_energy_eV": {"PBEsol": 0.6, "r²SCAN": 0.44, "RPBE": 0.55}, "agreement": "All find attraction. They span 0.16 eV, or 30% of their mean size.", "by_place": {"about": "PBEsol's binding at each unlike place that it relaxed, on the relaxations' mesh, plus the finer meshes' change of the best place's binding. So the other rows can be 0.1 eV off.", "columns": ["x from the core's middle (Å)", "y", "the clean site's volume (% over the crystal's)", "nearest atoms", "binding (eV)"], "rows": [[1.3, -0.8, -4.1, "8 Nb at 2.41–2.98 Å", 0.6], [-3.8, -0.6, -0.9, "7 Nb at 2.44–2.81 Å", 0.25], [14.1, 0.1, -0.1, "14 Nb at 2.74–3.27 Å", -0.01, "between the dislocations"], [1.7, 2.0, 10.0, "9 Nb at 2.57–3.12 Å", -0.45]]}, "structures_in_PBEsol": {"about": "Of the main states. Atoms are given in Å from the guest, with z along the line, and at the core y normal to {110}. The crystal's nearest neighbours are 2.83 Å apart. A Löwdin charge depends on its basis, and suits only a comparison of the two places.", "clean_core": {"atoms_unlike_the_crystal's_by_common_neighbour_analysis_in_2.83_ang_of_line": {"other": 4}}, "at_the_core": {"ang_from_the_core's_middle": 1.5, "side": "the extra half-plane's (compressed)", "clean_site's_Voronoi_volume_percent_over_the_crystal's": -4.1, "nearest_atoms": "8 Nb at 2.41–2.98 Å", "ang_off_its_site": 0.17, "host_atoms_that_moved_over_0.3_bonds": 0, "Lowdin_charge_e": 0.33, "moment_added_to_the_cell_muB": 0.0, "atoms": ["Cr 0.00 0.00 0.00", "Nb 2.24 0.42 0.79", "Nb -2.25 0.23 -0.85", "Nb 1.30 -2.10 -0.98", "Nb -1.22 -2.20 0.95", "Nb -0.04 0.11 -2.77", "Nb -0.03 0.10 2.80", "Nb 0.21 2.54 -1.22", "Nb 0.15 2.57 1.51", "Nb -2.37 0.20 1.89", "Nb 2.34 0.41 -1.99", "Nb 1.33 -2.15 1.83", "Nb -1.25 -2.24 -1.86", "Nb -2.86 2.71 0.32", "Nb 3.15 2.85 -0.25"]}, "in_the_perfect_crystal": {"nearest_atoms": "14 Nb at 2.75–3.25 Å", "ang_off_its_site": 0.0, "host_atoms_that_moved_over_0.3_bonds": 0, "Lowdin_charge_e": 0.34, "moment_added_to_the_cell_muB": 0.0, "atoms": ["Cr 0.00 0.00 0.00", "Nb -1.30 -2.24 0.92", "Nb 1.30 2.25 -0.92", "Nb -2.60 0.00 -0.92", "Nb -1.30 2.25 0.92", "Nb 1.30 -2.25 -0.92", "Nb 2.60 0.00 0.92", "Nb 0.00 0.00 2.77", "Nb 0.00 0.00 -2.77", "Nb -1.32 -2.30 -1.88", "Nb 1.33 -2.30 1.88", "Nb 1.33 2.30 1.88", "Nb -1.32 2.30 -1.88", "Nb -2.65 0.00 1.88", "Nb 2.65 0.00 -1.88"]}}, "notes_on_the_results": {"doubts": ["The defect's moment in the perfect crystal is 1.7 μB in r²SCAN, but its structure was relaxed with 0.0."]}, "run_times": ["PBEsol relaxation of the host alone in the dipole's cell, with a search for lower electronic states, in our DFT code (414 atoms): 89 s on one H100.", "a search of a defect's sites and shapes, with the learned potential PET-OMat, 2 runs (216 to 414 atoms): 48 to 74 s each on 16 vCPUs (AMD EPYC 9755, Intel Xeon).", "PBEsol relaxation of the defect in the dipole's cell, with a search for lower electronic states, in our DFT code, 4 runs (414 atoms): 94 to 163 s each on one H100.", "PBEsol single point of the host alone in the dipole's cell, on a finer mesh, in our DFT code (414 atoms): 35 s on one H100.", "PBEsol single point of the defect in the dipole's cell, on a finer mesh, in our DFT code (414 atoms): 38 s on one H100.", "r²SCAN single point of the defect in the dipole's cell, with a search for lower electronic states, in our DFT code (414 atoms): 117 s on one H100.", "r²SCAN single point of the host alone in the dipole's cell, with a search for lower electronic states, in our DFT code (414 atoms): 125 s on one H100.", "RPBE single point of the defect in the dipole's cell, with a search for lower electronic states, in our DFT code (414 atoms): 74 s on one H100.", "RPBE single point of the host alone in the dipole's cell, with a search for lower electronic states, in our DFT code (414 atoms): 71 s on one H100.", "PBEsol relaxation of the host alone in the perfect supercell, with a search for lower electronic states, in our DFT code (216 atoms): 707 s on 16 vCPUs (AMD EPYC).", "PBEsol relaxation of the defect in the perfect supercell, with a search for lower electronic states, in our DFT code (216 atoms): 27 s on one H100.", "PBEsol single point of the host alone in the perfect supercell, on a finer mesh, in our DFT code (216 atoms): 22 s on one H200.", "PBEsol single point of the defect in the perfect supercell, on a finer mesh, in our DFT code (216 atoms): 20 s on one H100.", "r²SCAN single point of the defect in the perfect supercell, with a search for lower electronic states, in our DFT code (216 atoms): 27 s on one H100.", "r²SCAN single point of the host alone in the perfect supercell, with a search for lower electronic states, in our DFT code (216 atoms): 1,597 s on 16 vCPUs (AMD EPYC).", "RPBE single point of the defect in the perfect supercell, with a search for lower electronic states, in our DFT code (216 atoms): 34 s on one H100.", "RPBE single point of the host alone in the perfect supercell, with a search for lower electronic states, in our DFT code (216 atoms): 891 s on 16 vCPUs (AMD EPYC)."]}